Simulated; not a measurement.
{"series": "Ordered monolayers: R = octadecyl; bare Pd(111); 3.81 molecules per nm²", "what_changes": "the head", "about": "These values are gathered from the members' own records, and the series may have further members that aren't given here. A pair of members is compared in the methods that have both. The methods disagree on it if two put it in opposite orders, each by more than any stated margin, and it's otherwise too close to tell if one is within that margin. Signs are counted likewise. A percentage is null where the mean size is within the margin. Agreement between methods doesn't show that they're right.", "quantities": [{"quantity": "the energy of the equation, per molecule, in eV", "methods_and_checks": ["Plane-wave PAW DFT in VASP 6.6.1, at 0 K with no vibrations. rev-vdW-DF2 relaxed the structures, and r²SCAN+rVV10, optB88-vdW and BEEF-vdW are single points on those. These calculations missed our marks against measured monolayers, as their changes of work function are off by 69 to 87%, mostly too negative, and their energies are unchecked. A second, harder search of 55 random layers found a packing over 0.1 eV lower for 3 of them, by up to 0.3 eV (16%). It moved their changes of work function, which depend strongly on the packing, by about 0.14 eV (12%) on average, and by up to 1.6 eV."], "members": [{"member": "R–COOH → RCOO* + ½ H₂", "rev-vdW-DF2": -1.78, "r²SCAN+rVV10": -1.93, "optB88-vdW": -2.48, "BEEF-vdW": -1.22}, {"member": "R–NH₂ → RNH₂*", "rev-vdW-DF2": -2.47, "r²SCAN+rVV10": -2.63, "optB88-vdW": -3.09, "BEEF-vdW": -1.75}, {"member": "R–PO(OH)₂ → RPO₃H* + ½ H₂", "rev-vdW-DF2": -2.49, "r²SCAN+rVV10": -2.74, "optB88-vdW": -3.23, "BEEF-vdW": -1.58}], "agreement": {"margin": 0.1, "all methods": {"on_each_member's_sign": {"agree": 3, "disagree": 0}, "on_each_pair's_order": {"agree": 2, "disagree": 1}}, "r²SCAN+rVV10 against rev-vdW-DF2": {"on_each_member's_sign": {"agree": 3, "disagree": 0}, "on_each_pair's_order": {"agree": 2, "disagree": 0, "too_close_to_tell": 1}, "mean_difference": -0.187, "mean_absolute_difference_as_percent_of_the_mean_size": 8.3, "mean_absolute_difference_in_changes_between_members_as_percent_of_their_mean_size": 14.1}, "optB88-vdW against rev-vdW-DF2": {"on_each_member's_sign": {"agree": 3, "disagree": 0}, "on_each_pair's_order": {"agree": 2, "disagree": 0, "too_close_to_tell": 1}, "mean_difference": -0.687, "mean_absolute_difference_as_percent_of_the_mean_size": 30.6, "mean_absolute_difference_in_changes_between_members_as_percent_of_their_mean_size": 16.9}, "BEEF-vdW against rev-vdW-DF2": {"on_each_member's_sign": {"agree": 3, "disagree": 0}, "on_each_pair's_order": {"agree": 2, "disagree": 0, "too_close_to_tell": 1}, "mean_difference": 0.73, "mean_absolute_difference_as_percent_of_the_mean_size": 32.5, "mean_absolute_difference_in_changes_between_members_as_percent_of_their_mean_size": 49.3}}}, {"quantity": "the change of work function, in eV", "methods_and_checks": ["Plane-wave PAW DFT in VASP 6.6.1, at 0 K with no vibrations. rev-vdW-DF2 relaxed the structures, and r²SCAN+rVV10, optB88-vdW and BEEF-vdW are single points on those. These calculations missed our marks against measured monolayers, as their changes of work function are off by 69 to 87%, mostly too negative, and their energies are unchecked. A second, harder search of 55 random layers found a packing over 0.1 eV lower for 3 of them, by up to 0.3 eV (16%). It moved their changes of work function, which depend strongly on the packing, by about 0.14 eV (12%) on average, and by up to 1.6 eV."], "members": [{"member": "R–COOH → RCOO* + ½ H₂", "rev-vdW-DF2": -1.09, "r²SCAN+rVV10": -1.0, "optB88-vdW": -1.06, "BEEF-vdW": -0.87}, {"member": "R–NH₂ → RNH₂*", "rev-vdW-DF2": -2.75, "r²SCAN+rVV10": -2.75, "optB88-vdW": -2.74, "BEEF-vdW": -2.64}, {"member": "R–PO(OH)₂ → RPO₃H* + ½ H₂", "rev-vdW-DF2": -1.21, "r²SCAN+rVV10": -1.1, "optB88-vdW": -1.17, "BEEF-vdW": -0.98}], "agreement": {"margin": 0.3, "all methods": {"on_each_member's_sign": {"agree": 3, "disagree": 0}, "on_each_pair's_order": {"agree": 2, "disagree": 0, "too_close_to_tell": 1}}, "r²SCAN+rVV10 against rev-vdW-DF2": {"on_each_member's_sign": {"agree": 3, "disagree": 0}, "on_each_pair's_order": {"agree": 2, "disagree": 0, "too_close_to_tell": 1}, "mean_difference": 0.0667, "mean_absolute_difference_as_percent_of_the_mean_size": 4.0, "mean_absolute_difference_in_changes_between_members_as_percent_of_their_mean_size": 6.6}, "optB88-vdW against rev-vdW-DF2": {"on_each_member's_sign": {"agree": 3, "disagree": 0}, "on_each_pair's_order": {"agree": 2, "disagree": 0, "too_close_to_tell": 1}, "mean_difference": 0.0267, "mean_absolute_difference_as_percent_of_the_mean_size": 1.6, "mean_absolute_difference_in_changes_between_members_as_percent_of_their_mean_size": 1.8}, "BEEF-vdW against rev-vdW-DF2": {"on_each_member's_sign": {"agree": 3, "disagree": 0}, "on_each_pair's_order": {"agree": 2, "disagree": 0, "too_close_to_tell": 1}, "mean_difference": 0.187, "mean_absolute_difference_as_percent_of_the_mean_size": 11.1, "mean_absolute_difference_in_changes_between_members_as_percent_of_their_mean_size": 7.2}}}]}